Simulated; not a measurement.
{"formula": "Ba3LaYS6", "space_group": "R-3c", "property": "effective masses", "method": {"name": "r²SCAN+rVV10 without spin–orbit coupling or phonons, as the bare bands' conductivity masses, averaged over each edge's carriers at 300 K", "program": "The DFT code and BoltzTraP2 26.3.1", "known_error": "In our tests against HSE06 with spin–orbit coupling, r²SCAN's mean masses were 8% off for the electrons of 12 semiconductors and 13% off for the holes of nine, which were mostly too light."}, "notes": ["A carrier's mass is the harmonic mean over directions.", "The distance to the next band is the least at one k-point, among the states within 0.1 eV of the edge.", "Spin–orbit coupling splits a degenerate valence top, and can make the holes' density-of-states mass lighter.", "Coordinates of k are in the reciprocal axes of the conventional cell.", "The remaining notes are on the crystal's structure and ground state.", "The gap in r²SCAN+rVV10 is typically 20 to 30% too narrow, by our tests."], "values": {"electron_mass_mₑ": 1.2, "electron_masses_by_direction_mₑ": {"in the ab plane": 5.0, "along c": 0.48}, "electron_density_of_states_mass_mₑ": 5.3, "effective_density_of_conduction_states_at_300_K_per_cm3": 3e+20, "conduction_bottom_at": "near k = (0.33, 0.33, 0)", "distance_to_the_next_conduction_band_eV": 0.27, "hole_mass_mₑ": 3.0, "hole_masses_by_direction_mₑ": {"in the ab plane": 2.7, "along c": 3.6}, "hole_density_of_states_mass_mₑ": 5.7, "effective_density_of_valence_states_at_300_K_per_cm3": 3.4e+20, "valence_top_at": "Γ", "distance_to_the_next_valence_band_eV": 0.0}, "structure": {"cell": {"a": 12.216, "c": 14.467}, "sites": [["Ba", "18e", 0.3756, 0, 0.25], ["La", "6a", 0, 0, 0.25], ["Y", "6b", 0, 0, 0], ["S", "36f", 0.0242, 0.1864, 0.3855]], "relaxed_in": "r²SCAN+rVV10", "starting_structure": "a guess, made by putting other elements into another crystal's structure, and relaxing or resizing it with learned potentials"}, "ground_state": {"method": "r²SCAN+rVV10", "program": "dft", "energy_above_hull_meV_per_atom": 0, "magnetic_order": "none"}, "notes_on_the_results": {"notes": ["Two bands meet at the valence top."]}, "run_times": {"this_property": ["r²SCAN+rVV10 single point with band energies, 6 runs (22 atoms, 3×3×3 k-mesh): from 10 s (bands at 16 k-points) to 96 s (bands at 320 k-points) on 16 vCPUs (AMD EPYC), summing to 4.4 min.", "r²SCAN+rVV10 single point with band energies (22 atoms, 3×3×3 k-mesh, bands at 1 k-point): 17 s on 4 vCPUs (AMD EPYC).", "BoltzTraP2, band interpolation and Boltzmann transport (22 atoms, 10 bands, 611 irreducible k-points): 10 s on 4 vCPUs (AMD EPYC).", "Together these used 72 vCPU-minutes."]}}